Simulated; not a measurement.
{"formula": "Sr5VN5", "space_group": "Pbcm", "property": "elastic stiffness", "method": {"name": "r²SCAN, from the stresses under strains of about 1% with the atoms relaxed, at 0 K", "program": "dft", "known_error": "In our tests of r²SCAN on semiconductors and insulators without moments, the bulk modulus was typically 6% from the measured one (167 crystals), and the shear modulus 4%, mostly too high (57)."}, "notes": ["The constants are the independent ones, in Voigt's notation, with x along a and y in the plane of a and b.", "The first three moduli are a polycrystal's, as Hill's means of Reuss's and Voigt's bounds, and they give the sound speeds and the Debye temperature. The hydrostatic bulk modulus is a single crystal's, in the limit of zero pressure. The minimum conductivity is Cahill's estimate of what vibrations alone would carry in the same solid fully disordered, at high temperature, and isn't the crystal's.", "An elastically stable crystal can still have unstable vibrations.", "The remaining notes are on the crystal's structure and ground state.", "The gap in r²SCAN is typically 20 to 30% too narrow, by our tests."], "structure": {"cell": {"a": 6.363, "b": 17.513, "c": 7.157}, "sites": [["Sr", "4c", 0.0497, 0.25, 0], ["Sr", "4d", 0.1906, 0.0805, 0.25], ["Sr", "4d", 0.4897, 0.7365, 0.25], ["Sr", "8e", 0.2812, 0.5716, 0.009], ["V", "4d", 0.2965, 0.4076, 0.25], ["N", "4d", 0.0342, 0.451, 0.25], ["N", "4d", 0.1362, 0.6759, 0.25], ["N", "4d", 0.4841, 0.4852, 0.25], ["N", "8e", 0.3598, 0.1511, 0.5408]], "relaxed_in": "r²SCAN", "starting_structure": "a guess, made by putting other elements into another crystal's structure, and relaxing or resizing it with learned potentials"}, "values": {"bulk_modulus_GPa": 82.5, "shear_modulus_GPa": 42.6, "young_modulus_GPa": 109, "poisson_ratio": 0.28, "elastically_stable": true, "elastic_constants_GPa": {"C11": 146, "C12": 47.1, "C13": 57.5, "C22": 153, "C23": 53.1, "C33": 128, "C44": 41.3, "C55": 43.8, "C66": 39.1}, "density_g_per_cm3": 4.66, "hydrostatic_bulk_modulus_GPa": 82.4, "bulk_modulus_bounds_GPa": [82.4, 82.6], "shear_modulus_bounds_GPa": [42.3, 42.8], "universal_anisotropy_index": 0.06, "bulk_over_shear_modulus": 1.94, "young_moduli_along_x_y_z_GPa": [117, 126, 97.2], "linear_compressibilities_along_x_y_z_per_TPa": [3.84, 3.8, 4.49], "longitudinal_sound_speed_km_per_s": 5.47, "transverse_sound_speed_km_per_s": 3.02, "mean_sound_speed_km_per_s": 3.37, "debye_temperature_K": 382, "minimum_lattice_thermal_conductivity_W_per_m_K": 0.93}, "ground_state": {"method": "r²SCAN", "program": "dft", "energy_above_hull_meV_per_atom": 0, "magnetic_order": "none"}, "run_times": {"this_property": ["r²SCAN relaxation in a fixed cell for the elastic constants, 7 runs (44 atoms, 24 k-points): from 33 s (4 steps) to 78 s (5 steps) on 16 vCPUs, summing to 5.7 min."]}}